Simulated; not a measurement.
{"material": "Cmcm ZrSi(010) on R-3m KSmS₂(10-14)", "family": "metals on semiconductors and insulators", "design": {"substrate": "KSmS2", "film": "ZrSi", "fit": 1}, "method": "One abrupt interface between two stoichiometric slabs in vacuum, at 0 K, with the film strained to the substrate. Indices are on the axes of each space group's standard setting. Each crystal was relaxed beforehand in r²SCAN+rVV10 in VASP. The learned potential PET-MAD ranked its faces and endings, and with D3 chose the arrangement, and but for magnetic metals and some other magnets set the film's thinning and inner displacements and each slab's far face, which DFT holds as they are. r²SCAN+rVV10 in our DFT code (PAW, 480 eV, dipole correction) relaxed up to 6 Å on each side of the interface, and the same atoms of each slab alone, for up to three pairs of endings. The values are those of the pair with the highest work of separation less the cost of its two cuts, which is the potential's less what the bare slabs gain in DFT. Band edges are those of the unstrained bulk crystals in HSE06, plus any spin–orbit shift from r²SCAN in VASP, lined up by the atoms' potentials in each slab's middle, and followed to the interface along any field there.", "check_against_measurements": {"summary": "The barriers were compared with published measurements on 249 pairs, whatever face was measured and with a pair's two barriers related by its measured gap, and were 0.45 eV off for electrons and 0.53 for holes (root mean square), with the largest misses on wide gaps. Their differences between two substrates under one metal beat predicting none, though for electrons only narrowly without the gaps of over 5 eV, but those between two metals on one substrate didn't: they were 0.44 eV off against 0.38, though 70% of those measured at 0.2 eV or more had the right sign. The works were compared with those of 62 pairs, mostly from liquid drops on ceramics or glass and then raised by 28% (the median by which the solid metals' calculated surface energies exceed their liquids' measured surface tensions), and were 0.76 J/m² too high on average, most of all on nitrides, SiC and diamond, and their differences were worse than predicting none (1.04 against 0.54 J/m²). The dipole is unchecked. Where two metals' barriers were calculated to differ by 0.65 eV or more, the measured difference was typically a third of that, so a ranking of metals is the calculation's, and may not hold in real contacts. The 25 electron barriers that were calculated at 0.6 eV or less, with 1.5 eV or more for holes, were 0.5 eV too low on average. About a fifth of the library was added after this comparison: most of its magnets, ordered alloys and semimetals, every crystal of over 24 atoms, and those with Pr, Nd or a noble gas. Eleven electron barriers with those metals, seven of them Cr's, were then 0.77 eV off, or 0.43 without Cr on BN, which was 2.2 eV too low. Three more were stopped unfinished.", "properties": {"electron barrier": {"bar": "missed, with an error in a change of substrate of 0.63 eV, against a bar of 0.40 and 1.31 for predicting no change", "least_change_taken_as_resolved": "0.65 eV"}, "hole barrier": {"bar": "missed, with an error in a change of substrate of 0.80 eV, against a bar of 0.40 and 1.71 for predicting no change", "least_change_taken_as_resolved": "0.8 eV"}}, "failed": {"a barrier's change between two metals on one substrate": "an error of 0.44 eV, against a bar of 0.40 and 0.38 for predicting no change", "work of separation": "an error in a change of 1.04 J/m², against a bar of 0.45 and 0.54 for predicting no change"}}, "known_limit": "Against measurements of liquid metals on crystals with a gap, this method's works of separation did worse than predicting no change. They are those of ideal, clean faces, and can be many times the measured ones, above all on diamond, SiC and nitrides. Where our DFT code holds a lanthanide's 4f shell in the core, it uses pslibrary's PAW files with an added f projector. That projector was set by agreement with VASP, so a repeat in VASP isn't wholly independent.", "warnings": ["The 4f electrons of Sm are held in the core, as for a trivalent atom, by pslibrary's PAW files with an added f projector that was set by agreement with VASP.", "Nothing tests how far the two crystals would react in time, or whether this interface could be grown. Other faces, endings or oxygen contents can give very different values."], "substrate": {"formula": "KSmS2", "space_group": "R-3m", "lattice_lengths_A": [4.114, 4.114, 21.859], "face": "(10-14)", "cells_in_the_ending": 1, "outer_planes_before_relaxing": "KSmS, S at 0.3 Å, KSmS at 3.1 Å", "on_the_relaxed_bare_face": "each element's outermost atom lies at a depth of 0.0 Å for S, 0.0 Å for K and 0.3 Å for Sm", "hse06_gap_eV": 3.09, "r2scan_rvv10_gap_without_spin_orbit_coupling_eV": 2.55, "spin_orbit_coupling_included": true, "bare_ionisation_energy_eV": 5.37, "bare_electron_affinity_eV": 2.28}, "film": {"formula": "ZrSi", "space_group": "Cmcm", "lattice_lengths_A": [3.763, 9.933, 3.751], "face": "(010)", "cells_in_the_ending": 1, "outer_planes_before_relaxing": "Si, Zr at 0.7 Å, Zr at 2.7 Å", "on_the_relaxed_bare_face": "each element's outermost atom lies at a depth of 0.0 Å for Si and 0.5 Å for Zr", "note": "The lattice lengths are the unstrained crystal's, and the bare levels the strained film's.", "bare_work_function_eV": 4.55}, "fit": "5 cells of ZrSi(010) on 2 of KSmS₂(10-14), with [10-2] along [1-210], in 71.6 Å² and 116 atoms; the film is strained by +3.5% and −1.9% in the plane and −0.2% along its normal", "values": {"electron_barrier_eV": 1.05, "hole_barrier_eV": 2.04, "work_of_separation_J_per_m2": 0.64, "shortest_distance_across_A": 2.33, "interface_dipole_eV": 1.21}, "standard_errors": {}, "definitions": {"electron_barrier_eV": "The substrate's conduction edge less the Fermi level.", "hole_barrier_eV": "The Fermi level less the substrate's valence edge.", "work_of_separation_J_per_m2": "The energy to part the interface into two relaxed slabs, with the film still strained.", "shortest_distance_across_A": "The shortest distance between an atom of the substrate and one of the film.", "interface_dipole_eV": "How far joining raises the film's levels against the substrate's, from where a common vacuum level puts them."}, "search": ["the learned potential PET-MAD, with D3's dispersion, relaxed 32 placings, and has a work of separation of 0.72 J/m² for this one", "KSmS₂ ends, before relaxing and in one cell of its face, in KSmS, S at 0.3 Å, KSmS at 3.1 Å", "ZrSi ends, before relaxing and in one cell of its face, in Si, Zr at 0.7 Å, Zr at 2.7 Å", "the potential has no spin, and was given Y in place of Sm"], "other_endings": [], "bonding": "shortest distance across 2.33 Å (Si–S, the film's atom first); contacts within 1.17 times their covalent radii and 0.7 Å of both atoms' shortest: Si–S 1.4 per nm² at 2.33 Å, Si–Sm 2.8 per nm² at 2.89–3.25 Å, Zr–S 1.4 per nm² at 3.03 Å, Zr–K 4.2 per nm² at 3.36–3.90 Å, Si–K 4.2 per nm² at 3.36–3.66 Å, Zr–Sm 2.8 per nm² at 3.56–3.79 Å", "structure": {"cell_A": [[8.229, 0.0, 0.0], [0.0, 8.698, 0.0], [0.0, 0.0, 48.0]], "symbols": "S K Sm S S K Sm S S K Sm S S K Sm S S K Sm S S K Sm S S K Sm S S K Sm S S K Sm S S K Sm S S K Sm S S K Sm S S K Sm S S K Sm S Si Zr Zr Si Si Zr Zr Si Si Zr Zr Si Si Zr Zr Si Si Zr Zr Si Si Zr Zr Si Si Zr Zr Si Si Zr Zr Si Si Zr Zr Si Si Zr Zr Si Si Zr Zr Si Si Zr Zr Si Si Zr Zr Si Si Zr Zr Si Si Zr Zr Si", "substrate_atoms": 56, "positions_from_the_learned_potential_A": [[2.06, 8.33, 7.19], [0.0, 5.79, 7.21], [0.0, 1.36, 7.56], [2.06, 3.27, 7.54], [4.11, 1.49, 10.2], [2.06, 7.68, 10.27], [2.06, 3.39, 10.28], [8.23, 5.24, 10.46], [2.06, 3.34, 13.04], [0.0, 0.91, 13.21], [0.0, 5.26, 13.21], [2.06, 7.18, 13.37], [4.11, 5.29, 16.03], [2.06, 2.86, 16.19], [2.06, 7.21, 16.19], [0.0, 0.43, 16.36], [2.06, 7.24, 19.01], [0.0, 4.81, 19.18], [0.0, 0.46, 19.18], [2.06, 2.38, 19.34], [4.13, 0.48, 21.93], [2.09, 6.69, 22.14], [2.05, 2.36, 22.06], [8.22, 4.26, 22.26], [2.0, 2.24, 24.73], [0.06, 8.56, 24.89], [4.07, 4.06, 25.04], [2.18, 5.88, 25.25], [6.17, 8.33, 7.19], [4.12, 5.79, 7.21], [4.11, 1.36, 7.56], [6.17, 3.27, 7.54], [8.23, 1.49, 10.2], [6.17, 7.68, 10.27], [6.17, 3.39, 10.28], [4.11, 5.24, 10.46], [6.17, 3.34, 13.04], [4.11, 0.91, 13.21], [4.11, 5.26, 13.21], [6.17, 7.18, 13.37], [8.23, 5.29, 16.03], [6.17, 2.86, 16.19], [6.17, 7.21, 16.19], [4.11, 0.43, 16.36], [6.17, 7.24, 19.01], [4.11, 4.81, 19.18], [4.11, 0.46, 19.18], [6.17, 2.38, 19.34], [8.21, 0.48, 21.89], [6.16, 6.71, 22.15], [6.17, 2.38, 22.1], [4.13, 4.22, 22.28], [6.21, 2.44, 24.9], [4.12, 8.61, 25.05], [0.1, 4.17, 25.02], [6.3, 6.17, 25.53], [5.94, 3.29, 40.81], [5.12, 5.9, 40.3], [5.94, 3.3, 38.11], [5.12, 5.91, 37.52], [6.76, 5.04, 35.96], [4.29, 4.17, 35.3], [6.76, 5.04, 33.22], [4.29, 4.17, 32.56], [5.93, 3.3, 30.96], [5.13, 5.91, 30.32], [5.93, 3.17, 28.12], [5.09, 5.9, 27.49], [7.58, 6.77, 40.81], [6.76, 0.68, 40.3], [7.58, 6.78, 38.11], [6.76, 0.69, 37.52], [0.18, 8.52, 35.96], [5.94, 7.65, 35.3], [0.18, 8.52, 33.22], [5.94, 7.65, 32.56], [7.58, 6.77, 30.98], [6.76, 0.68, 30.44], [7.57, 6.77, 28.2], [6.74, 0.61, 27.75], [1.0, 1.55, 40.81], [0.18, 4.16, 40.3], [1.0, 1.56, 38.11], [0.18, 4.17, 37.52], [1.83, 3.3, 35.96], [7.59, 2.43, 35.3], [1.83, 3.3, 33.22], [7.59, 2.43, 32.56], [1.01, 1.56, 31.0], [0.18, 4.17, 30.44], [0.99, 1.55, 28.23], [0.16, 4.12, 27.84], [2.65, 5.03, 40.81], [1.83, 7.64, 40.3], [2.65, 5.04, 38.11], [1.82, 7.65, 37.52], [3.47, 6.78, 35.96], [1.0, 5.91, 35.3], [3.47, 6.78, 33.22], [1.0, 5.91, 32.56], [2.66, 5.05, 30.94], [1.83, 7.65, 30.42], [2.61, 5.13, 28.04], [1.79, 7.74, 27.73], [4.29, 8.51, 40.81], [3.47, 2.42, 40.3], [4.29, 8.52, 38.11], [3.47, 2.43, 37.52], [5.12, 1.56, 35.96], [2.65, 0.69, 35.3], [5.12, 1.56, 33.22], [2.65, 0.69, 32.56], [4.29, 8.51, 31.04], [3.47, 2.44, 30.4], [4.26, 8.55, 28.38], [3.45, 2.45, 27.69]], "relaxed_positions_A": [[2.06, 8.33, 7.19], [0.0, 5.79, 7.21], [0.0, 1.36, 7.56], [2.06, 3.27, 7.54], [4.11, 1.49, 10.2], [2.06, 7.68, 10.27], [2.06, 3.39, 10.28], [8.23, 5.24, 10.46], [2.06, 3.34, 13.04], [0.0, 0.91, 13.21], [0.0, 5.26, 13.21], [2.06, 7.18, 13.37], [4.11, 5.29, 16.03], [2.06, 2.86, 16.19], [2.06, 7.21, 16.19], [0.0, 0.43, 16.36], [2.06, 7.24, 19.01], [0.0, 4.81, 19.18], [0.0, 0.46, 19.18], [2.06, 2.38, 19.34], [4.12, 0.44, 21.99], [2.08, 6.69, 22.16], [2.05, 2.36, 22.12], [8.21, 4.31, 22.29], [1.97, 2.24, 24.87], [0.02, 8.57, 24.99], [4.09, 4.13, 25.1], [2.15, 5.99, 25.28], [6.17, 8.33, 7.19], [4.12, 5.79, 7.21], [4.11, 1.36, 7.56], [6.17, 3.27, 7.54], [8.23, 1.49, 10.2], [6.17, 7.68, 10.27], [6.17, 3.39, 10.28], [4.11, 5.24, 10.46], [6.17, 3.34, 13.04], [4.11, 0.91, 13.21], [4.11, 5.26, 13.21], [6.17, 7.18, 13.37], [8.23, 5.29, 16.03], [6.17, 2.86, 16.19], [6.17, 7.21, 16.19], [4.11, 0.43, 16.36], [6.17, 7.24, 19.01], [4.11, 4.81, 19.18], [4.11, 0.46, 19.18], [6.17, 2.38, 19.34], [8.22, 0.43, 21.96], [6.14, 6.71, 22.16], [6.18, 2.37, 22.15], [4.12, 4.27, 22.31], [6.2, 2.4, 24.96], [4.09, 8.64, 25.12], [0.06, 4.23, 25.1], [6.17, 6.2, 25.54], [5.96, 3.34, 40.97], [5.14, 5.95, 40.46], [5.96, 3.35, 38.27], [5.14, 5.96, 37.68], [6.79, 5.09, 36.12], [4.32, 4.22, 35.46], [6.79, 5.09, 33.38], [4.32, 4.22, 32.72], [5.96, 3.35, 31.1], [5.16, 5.97, 30.47], [5.96, 3.24, 28.26], [5.12, 5.99, 27.6], [7.61, 6.82, 40.97], [6.79, 0.73, 40.46], [7.61, 6.83, 38.27], [6.79, 0.74, 37.68], [0.21, 8.57, 36.12], [5.97, 7.7, 35.46], [0.21, 8.57, 33.38], [5.97, 7.7, 32.72], [7.61, 6.82, 31.14], [6.78, 0.73, 30.58], [7.59, 6.83, 28.38], [6.75, 0.69, 27.88], [1.03, 1.6, 40.97], [0.21, 4.21, 40.46], [1.03, 1.61, 38.27], [0.2, 4.22, 37.68], [1.85, 3.35, 36.12], [7.61, 2.48, 35.46], [1.85, 3.35, 33.38], [7.61, 2.48, 32.72], [1.03, 1.61, 31.12], [0.22, 4.22, 30.6], [1.01, 1.63, 28.33], [0.16, 4.21, 27.98], [2.67, 5.08, 40.97], [1.85, 7.69, 40.46], [2.67, 5.09, 38.27], [1.85, 7.7, 37.68], [3.5, 6.83, 36.12], [1.03, 5.96, 35.46], [3.5, 6.83, 33.38], [1.03, 5.96, 32.72], [2.69, 5.1, 31.07], [1.85, 7.7, 30.56], [2.62, 5.18, 28.16], [1.81, 7.77, 27.85], [4.32, 8.56, 40.97], [3.5, 2.47, 40.46], [4.32, 8.57, 38.27], [3.5, 2.48, 37.68], [5.14, 1.61, 36.12], [2.67, 0.74, 35.46], [5.14, 1.61, 33.38], [2.67, 0.74, 32.72], [4.32, 8.56, 31.17], [3.49, 2.48, 30.54], [4.27, 8.61, 28.48], [3.48, 2.5, 27.83]], "largest_force_eV_per_A": 0.056}, "run_times": ["structure search with the learned potential PET-MAD and D3 (116 atoms): 95 s on 16 vCPUs (Intel Xeon).", "r²SCAN+rVV10 potentials and edges of a bulk crystal in our DFT code (4 atoms): 5 s on 16 vCPUs (AMD EPYC).", "HSE06 band edges of a bulk crystal in our DFT code (4 atoms): 26 s on 16 vCPUs (Intel Xeon).", "r²SCAN+rVV10 relaxation of a slab in our DFT code, 3 runs (56 to 116 atoms): 33 to 275 s each on 16 vCPUs (Intel Xeon).", "r²SCAN+rVV10 single point of a slab in our DFT code, 3 runs (56 to 116 atoms): 49 to 620 s each on 16 vCPUs (Intel Xeon)."]}